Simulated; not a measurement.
{"formula": "Ca2Ru7B8", "space_group": "P4_2/m", "property": "Bader charges", "method": {"name": "r²SCAN, with Bader's analysis of the density", "program": "our DFT code", "known_error": "In our tests on over 100 crystals, our DFT code's and VASP's mean charges of an element differed by 0.01 e in the median, and by about 0.3 e at most, in perchlorates, where our DFT code's match a calculation with all the electrons."}, "notes": ["Sites are numbered by element in the order of the structure's list, and are given only where an element's atoms differ by 0.05 e or more.", "A Bader charge is not an oxidation state: in a salt it's usually smaller, and in an alloy it also counts how the atoms share the space.", "Our own script averages the atoms' charges, and gives any maximum of the density on a bond between two like atoms of a non-metal or metalloid to those atoms.", "Electrons between the atoms, as in an electride, count as an atom's unless the density has a maximum there."], "values": {"mean_charges_e": {"Ca": 1.43, "Ru": -0.17, "B": -0.21}, "charges_of_unlike_sites_e": {"Ru1": -0.43, "Ru2": -0.12, "Ru3": -0.13}, "mean_basin_volumes_Å3": {"Ca": 13.2, "Ru": 16.5, "B": 8.0}}, "structure": {"cell": {"a": 6.401, "c": 10.034}, "sites": [["Ca", "4j", 0.1139, 0.2666, 0], ["Ru", "2e", 0, 0, 0.25], ["Ru", "4j", 0.4059, 0.7117, 0], ["Ru", "8k", 0.2049, 0.6064, 0.2559], ["B", "4h", 0.5, 0.5, 0.159], ["B", "4i", 0, 0.5, 0.4116], ["B", "8k", 0.1021, 0.2729, 0.3324]], "relaxed_in": "r²SCAN", "starting_structure": "a guess, made by putting other elements into another crystal's structure, and relaxing or resizing it with learned potentials"}, "ground_state": {"method": "r²SCAN", "program": "our DFT code", "energy_above_hull_meV_per_atom": 0, "magnetic_order": "none"}, "run_times": {"this_property": ["Our DFT code, r²SCAN single point with Bader charges (34 atoms, 216 k-points): 43 s on 16 vCPUs (AMD EPYC)."]}}